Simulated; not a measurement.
{"material": "P4/mmm NbRu(101) on R-3m KLaO₂(10-14)", "family": "metals on semiconductors and insulators", "design": {"substrate": "KLaO2", "film": "NbRu", "fit": 1}, "method": "One abrupt interface between two stoichiometric slabs in vacuum, at 0 K, with the film strained to the substrate. Indices are on the axes of each space group's standard setting. Each crystal was relaxed beforehand in r²SCAN+rVV10 in VASP. The learned potential PET-MAD ranked its faces and endings, and with D3 chose the arrangement, and but for magnetic metals and some other magnets set the film's thinning and inner displacements and each slab's far face, which DFT holds as they are. r²SCAN+rVV10 in our DFT code (PAW, 480 eV, dipole correction) relaxed up to 6 Å on each side of the interface, and the same atoms of each slab alone, for up to three pairs of endings. The values are those of the pair with the highest work of separation less the cost of its two cuts, which is the potential's less what the bare slabs gain in DFT. Band edges are those of the unstrained bulk crystals in HSE06, plus any spin–orbit shift from r²SCAN in VASP, lined up by the atoms' potentials in each slab's middle, and followed to the interface along any field there.", "check_against_measurements": {"summary": "The barriers were compared with published measurements on 249 pairs, whatever face was measured and with a pair's two barriers related by its measured gap, and were 0.45 eV off for electrons and 0.53 for holes (root mean square), with the largest misses on wide gaps. Their differences between two substrates under one metal beat predicting none, though for electrons only narrowly without the gaps of over 5 eV, but those between two metals on one substrate didn't: they were 0.44 eV off against 0.38, though 70% of those measured at 0.2 eV or more had the right sign. The works were compared with those of 62 pairs, mostly from liquid drops on ceramics or glass and then raised by 28% (the median by which the solid metals' calculated surface energies exceed their liquids' measured surface tensions), and were 0.76 J/m² too high on average, most of all on nitrides, SiC and diamond, and their differences were worse than predicting none (1.04 against 0.54 J/m²). The dipole is unchecked. Where two metals' barriers were calculated to differ by 0.65 eV or more, the measured difference was typically a third of that, so a ranking of metals is the calculation's, and may not hold in real contacts. The 25 electron barriers that were calculated at 0.6 eV or less, with 1.5 eV or more for holes, were 0.5 eV too low on average. About a fifth of the library was added after this comparison: most of its magnets, ordered alloys and semimetals, every crystal of over 24 atoms, and those with Pr, Nd or a noble gas. Eleven electron barriers with those metals, seven of them Cr's, were then 0.77 eV off, or 0.43 without Cr on BN, which was 2.2 eV too low. Three more were stopped unfinished.", "properties": {"electron barrier": {"bar": "missed, with an error in a change of substrate of 0.63 eV, against a bar of 0.40 and 1.31 for predicting no change", "least_change_taken_as_resolved": "0.65 eV"}, "hole barrier": {"bar": "missed, with an error in a change of substrate of 0.80 eV, against a bar of 0.40 and 1.71 for predicting no change", "least_change_taken_as_resolved": "0.8 eV"}}, "failed": {"a barrier's change between two metals on one substrate": "an error of 0.44 eV, against a bar of 0.40 and 0.38 for predicting no change", "work of separation": "an error in a change of 1.04 J/m², against a bar of 0.45 and 0.54 for predicting no change"}}, "known_limit": "Against measurements of liquid metals on crystals with a gap, this method's works of separation did worse than predicting no change. They are those of ideal, clean faces, and can be many times the measured ones, above all on diamond, SiC and nitrides. Our DFT code often warns that a k-mesh, which is shifted off Γ, lacks the crystal's symmetry. For 107 bulk crystals with that warning, the HSE06 gaps were within 0.1 eV of VASP's. Its effect on the slabs is untested.", "warnings": ["Nothing tests how far the two crystals would react in time, or whether this interface could be grown. Other faces, endings or oxygen contents can give very different values."], "substrate": {"formula": "KLaO2", "space_group": "R-3m", "lattice_lengths_A": [3.703, 3.703, 18.497], "face": "(10-14)", "cells_in_the_ending": 1, "outer_planes_before_relaxing": "KLaO, O at 0.4 Å, KLaO at 2.8 Å", "on_the_relaxed_bare_face": "each element's outermost atom lies at a depth of 0.0 Å for K, 0.1 Å for O and 0.1 Å for La", "hse06_gap_eV": 5.13, "r2scan_rvv10_gap_without_spin_orbit_coupling_eV": 4.18, "spin_orbit_coupling_included": true, "bare_ionisation_energy_eV": 4.73, "bare_electron_affinity_eV": -0.4}, "film": {"formula": "NbRu", "space_group": "P4/mmm", "lattice_lengths_A": [3.039, 3.039, 3.399], "face": "(101)", "cells_in_the_ending": 1, "outer_planes_before_relaxing": "NbRu, NbRu at 2.3 Å", "on_the_relaxed_bare_face": "each element's outermost atom lies at a depth of 0.0 Å for Nb and 0.3 Å for Ru", "note": "The lattice lengths are the unstrained crystal's, and the bare levels the strained film's.", "bare_work_function_eV": 4.5}, "fit": "6 cells of NbRu(101) on 3 of KLaO₂(10-14), with [1-2-1] along [20-2-1], in 83.4 Å² and 156 atoms; the film is strained by +3.3% and −2.9% in the plane and +0.1% along its normal", "values": {"electron_barrier_eV": 1.5, "hole_barrier_eV": 3.63, "work_of_separation_J_per_m2": 1.31, "shortest_distance_across_A": 1.92, "interface_dipole_eV": 3.4}, "standard_errors": {}, "definitions": {"electron_barrier_eV": "The substrate's conduction edge less the Fermi level.", "hole_barrier_eV": "The Fermi level less the substrate's valence edge.", "work_of_separation_J_per_m2": "The energy to part the interface into two relaxed slabs, with the film still strained.", "shortest_distance_across_A": "The shortest distance between an atom of the substrate and one of the film.", "interface_dipole_eV": "How far joining raises the film's levels against the substrate's, from where a common vacuum level puts them."}, "search": ["the learned potential PET-MAD, with D3's dispersion, relaxed 32 placings, and has a work of separation of 1.40 J/m² for this one", "KLaO₂ ends, before relaxing and in one cell of its face, in KLaO, O at 0.4 Å, KLaO at 2.8 Å", "NbRu ends, before relaxing and in one cell of its face, in NbRu, NbRu at 2.3 Å"], "other_endings": [], "bonding": "shortest distance across 1.92 Å (Nb–O, the film's atom first); contacts within 1.17 times their covalent radii and 0.7 Å of both atoms' shortest: Nb–O 3.6 per nm² at 1.92–2.02 Å, Nb–La 2.4 per nm² at 3.14–3.60 Å, Nb–K 2.4 per nm² at 3.21–3.67 Å, Ru–La 3.6 per nm² at 3.33–3.55 Å, Ru–K 3.6 per nm² at 3.36–3.65 Å", "structure": {"cell_A": [[0.0, 7.503, 0.0], [-11.11, 0.0, 0.0], [0.0, 0.0, 44.8]], "symbols": "O K La O O K La O O K La O O K La O O K La O O K La O O K La O O K La O O K La O O K La O O K La O O K La O O K La O O K La O O K La O O K La O O K La O O K La O O K La O O K La O O K La O Nb Ru Nb Ru Nb Ru Nb Ru Nb Ru Nb Ru Nb Ru Nb Ru Nb Ru Nb Ru Nb Ru Nb Ru Nb Ru Nb Ru Nb Ru Nb Ru Nb Ru Nb Ru Nb Ru Nb Ru Nb Ru Nb Ru Nb Ru Nb Ru Nb Ru Nb Ru Nb Ru Nb Ru Nb Ru Nb Ru Nb Ru Nb Ru Nb Ru Nb Ru Nb Ru Nb Ru", "substrate_atoms": 84, "positions_from_the_learned_potential_A": [[-5.56, 6.31, 7.34], [-3.7, 4.12, 7.24], [-3.7, 0.26, 7.4], [-5.56, 1.93, 7.59], [-7.4, 0.55, 9.74], [-5.55, 5.88, 10.0], [-5.56, 2.17, 9.94], [-3.7, 3.74, 10.18], [-5.55, 2.35, 12.42], [-3.7, 0.19, 12.61], [-3.7, 3.94, 12.61], [-5.55, 5.54, 12.81], [-7.41, 4.18, 15.05], [-5.55, 2.02, 15.25], [-5.55, 5.77, 15.25], [-3.7, 7.37, 15.44], [-5.55, 6.01, 17.69], [-3.7, 3.85, 17.88], [-3.7, 0.1, 17.88], [-5.55, 1.69, 18.08], [-7.39, 0.3, 20.33], [-5.59, 5.74, 20.59], [-5.55, 2.0, 20.51], [-3.61, 3.52, 20.79], [-5.41, 2.44, 22.8], [-8.1, 7.22, 23.26], [-7.35, 3.51, 23.32], [-5.77, 5.85, 23.7], [-1.85, 6.31, 7.34], [-11.11, 4.12, 7.24], [-0.0, 0.26, 7.4], [-1.85, 1.93, 7.59], [-3.7, 0.55, 9.74], [-1.85, 5.88, 10.0], [-1.85, 2.17, 9.94], [-0.0, 3.74, 10.18], [-1.85, 2.35, 12.42], [-0.0, 0.19, 12.61], [-0.0, 3.94, 12.61], [-1.85, 5.54, 12.81], [-3.7, 4.18, 15.05], [-1.85, 2.02, 15.25], [-1.85, 5.77, 15.25], [-0.0, 7.37, 15.44], [-1.85, 6.01, 17.69], [-0.0, 3.85, 17.88], [-0.0, 0.1, 17.88], [-1.85, 1.69, 18.08], [-3.68, 0.37, 20.34], [-1.84, 5.59, 20.43], [-1.86, 1.92, 20.43], [-0.01, 3.39, 20.76], [-2.04, 1.97, 23.74], [-3.93, 0.21, 23.16], [-3.64, 3.93, 23.31], [-1.7, 4.91, 22.87], [-9.26, 6.31, 7.34], [-7.4, 4.12, 7.24], [-7.41, 0.26, 7.4], [-9.26, 1.93, 7.59], [-11.11, 0.55, 9.74], [-9.26, 5.88, 10.0], [-9.26, 2.17, 9.94], [-7.41, 3.74, 10.18], [-9.26, 2.35, 12.42], [-7.41, 0.19, 12.61], [-7.41, 3.94, 12.61], [-9.26, 5.54, 12.81], [-11.11, 4.18, 15.05], [-9.26, 2.02, 15.25], [-9.26, 5.77, 15.25], [-7.41, 7.37, 15.44], [-9.26, 6.01, 17.69], [-7.41, 3.85, 17.88], [-7.41, 0.1, 17.88], [-9.26, 1.69, 18.08], [-0.06, 0.28, 20.36], [-9.31, 5.59, 20.43], [-9.23, 1.9, 20.51], [-7.41, 3.6, 20.82], [-9.13, 2.08, 22.8], [-0.35, 7.1, 23.25], [-0.04, 3.37, 23.3], [-9.35, 4.72, 24.0], [-9.44, 0.52, 37.56], [-1.1, 0.52, 37.33], [-0.18, 6.77, 35.26], [-10.36, 1.76, 35.33], [-9.47, 0.48, 33.01], [-1.14, 0.48, 33.01], [-0.22, 6.73, 30.79], [-10.42, 1.73, 30.75], [-9.48, 0.5, 28.53], [-1.14, 0.46, 28.49], [-0.28, 6.81, 26.4], [-10.39, 1.82, 26.4], [-3.88, 0.52, 37.56], [-6.65, 0.52, 37.33], [-5.73, 6.77, 35.26], [-4.8, 1.76, 35.33], [-3.91, 0.48, 33.01], [-6.69, 0.48, 33.01], [-5.76, 6.72, 30.8], [-4.83, 1.7, 30.75], [-3.93, 0.45, 28.37], [-6.69, 0.48, 28.54], [-5.75, 6.33, 25.54], [-4.86, 1.68, 26.38], [-0.18, 3.02, 37.56], [-2.95, 3.02, 37.33], [-2.03, 1.76, 35.26], [-1.1, 4.26, 35.33], [-0.21, 2.98, 33.01], [-2.99, 2.98, 33.01], [-2.07, 1.72, 30.78], [-1.13, 4.21, 30.75], [-0.22, 2.97, 28.41], [-2.96, 2.93, 28.53], [-2.08, 1.75, 25.7], [-1.1, 4.27, 26.44], [-5.74, 3.02, 37.56], [-8.5, 3.02, 37.33], [-7.59, 1.76, 35.26], [-6.65, 4.26, 35.33], [-5.77, 2.98, 33.01], [-8.54, 2.98, 33.01], [-7.62, 1.72, 30.8], [-6.71, 4.22, 30.76], [-5.75, 2.94, 28.53], [-8.57, 2.98, 28.55], [-7.58, 1.66, 26.33], [-6.73, 4.18, 26.5], [-2.03, 5.52, 37.56], [-4.8, 5.52, 37.33], [-3.88, 4.26, 35.26], [-2.95, 6.76, 35.33], [-2.06, 5.48, 33.01], [-4.84, 5.48, 33.01], [-3.92, 4.21, 30.79], [-3.0, 6.74, 30.74], [-2.08, 5.47, 28.52], [-4.86, 5.47, 28.57], [-3.88, 4.14, 26.44], [-3.04, 6.71, 26.39], [-7.59, 5.52, 37.56], [-10.36, 5.52, 37.33], [-9.44, 4.26, 35.26], [-8.5, 6.76, 35.33], [-7.62, 5.48, 33.01], [-10.4, 5.48, 33.01], [-9.48, 4.22, 30.8], [-8.54, 6.72, 30.75], [-7.61, 5.48, 28.5], [-10.39, 5.47, 28.57], [-9.43, 4.42, 25.94], [-8.56, 6.77, 26.53]], "relaxed_positions_A": [[-5.56, 6.31, 7.34], [-3.7, 4.12, 7.24], [-3.7, 0.26, 7.4], [-5.56, 1.93, 7.59], [-7.4, 0.55, 9.74], [-5.55, 5.88, 10.0], [-5.56, 2.17, 9.94], [-3.7, 3.74, 10.18], [-5.55, 2.35, 12.42], [-3.7, 0.19, 12.61], [-3.7, 3.94, 12.61], [-5.55, 5.54, 12.81], [-7.41, 4.18, 15.05], [-5.55, 2.02, 15.25], [-5.55, 5.77, 15.25], [-3.7, 7.37, 15.44], [-5.55, 6.01, 17.69], [-3.7, 3.85, 17.88], [-3.7, 0.1, 17.88], [-5.55, 1.69, 18.08], [-7.39, 0.29, 20.3], [-5.58, 5.75, 20.62], [-5.54, 2.01, 20.52], [-3.64, 3.5, 20.69], [-5.41, 2.44, 22.79], [-8.1, 7.22, 23.27], [-7.36, 3.54, 23.32], [-5.82, 5.91, 23.83], [-1.85, 6.31, 7.34], [-11.11, 4.12, 7.24], [-0.0, 0.26, 7.4], [-1.85, 1.93, 7.59], [-3.7, 0.55, 9.74], [-1.85, 5.88, 10.0], [-1.85, 2.17, 9.94], [-0.0, 3.74, 10.18], [-1.85, 2.35, 12.42], [0.0, 0.19, 12.61], [0.0, 3.94, 12.61], [-1.85, 5.54, 12.81], [-3.7, 4.18, 15.05], [-1.85, 2.02, 15.25], [-1.85, 5.77, 15.25], [0.0, 7.37, 15.44], [-1.85, 6.01, 17.69], [0.0, 3.85, 17.88], [0.0, 0.1, 17.88], [-1.85, 1.69, 18.08], [-3.68, 0.36, 20.33], [-1.86, 5.58, 20.42], [-1.87, 1.94, 20.45], [0.01, 3.38, 20.73], [-2.06, 1.96, 23.83], [-3.98, 0.23, 23.24], [-3.63, 3.92, 23.37], [-1.71, 4.85, 22.82], [-9.26, 6.31, 7.34], [-7.4, 4.12, 7.24], [-7.41, 0.26, 7.4], [-9.26, 1.93, 7.59], [-11.11, 0.55, 9.74], [-9.26, 5.88, 10.0], [-9.26, 2.17, 9.94], [-7.41, 3.74, 10.18], [-9.26, 2.35, 12.42], [-7.41, 0.19, 12.61], [-7.41, 3.94, 12.61], [-9.26, 5.54, 12.81], [-11.11, 4.18, 15.05], [-9.26, 2.02, 15.25], [-9.26, 5.77, 15.25], [-7.41, 7.37, 15.44], [-9.26, 6.01, 17.69], [-7.41, 3.85, 17.88], [-7.41, 0.1, 17.88], [-9.26, 1.69, 18.08], [-0.05, 0.29, 20.34], [-9.33, 5.59, 20.46], [-9.23, 1.91, 20.52], [-7.41, 3.62, 20.82], [-9.11, 2.07, 22.81], [-0.45, 7.08, 23.21], [-0.04, 3.33, 23.36], [-9.37, 4.67, 24.08], [-9.01, 0.87, 37.64], [-0.67, 0.87, 37.41], [0.25, 7.12, 35.34], [-9.93, 2.11, 35.41], [-9.04, 0.83, 33.09], [-0.71, 0.83, 33.09], [-0.21, 6.71, 30.93], [-10.42, 1.73, 30.69], [-9.52, 0.46, 28.6], [-1.18, 0.46, 28.54], [-0.29, 6.77, 26.4], [-10.39, 1.78, 26.47], [-3.46, 0.87, 37.64], [-6.23, 0.87, 37.41], [-5.31, 7.12, 35.34], [-4.37, 2.11, 35.41], [-3.49, 0.83, 33.09], [-6.27, 0.83, 33.09], [-5.73, 6.7, 30.93], [-4.84, 1.7, 30.68], [-3.98, 0.43, 28.45], [-6.72, 0.43, 28.56], [-5.8, 6.36, 25.69], [-4.95, 1.68, 26.45], [0.24, 3.37, 37.64], [-2.52, 3.37, 37.41], [-1.61, 2.11, 35.34], [-0.67, 4.61, 35.41], [0.21, 3.33, 33.09], [-2.56, 3.33, 33.09], [-2.05, 1.7, 30.93], [-1.15, 4.22, 30.69], [-0.25, 2.95, 28.51], [-3.0, 2.91, 28.56], [-2.09, 1.74, 25.83], [-1.15, 4.25, 26.49], [-5.31, 3.37, 37.64], [-8.08, 3.37, 37.41], [-7.16, 2.11, 35.34], [-6.23, 4.61, 35.41], [-5.34, 3.33, 33.09], [-8.12, 3.33, 33.09], [-7.6, 1.69, 30.93], [-6.71, 4.22, 30.7], [-5.81, 2.9, 28.61], [-8.6, 2.96, 28.57], [-7.63, 1.64, 26.37], [-6.72, 4.13, 26.54], [-1.61, 5.87, 37.64], [-4.37, 5.88, 37.41], [-3.46, 4.61, 35.34], [-2.52, 7.12, 35.41], [-1.64, 5.83, 33.09], [-4.41, 5.83, 33.09], [-3.9, 4.2, 30.93], [-3.01, 6.73, 30.67], [-2.1, 5.46, 28.6], [-4.89, 5.44, 28.58], [-3.91, 4.14, 26.49], [-2.98, 6.71, 26.45], [-7.16, 5.87, 37.64], [-9.93, 5.88, 37.41], [-9.01, 4.61, 35.34], [-8.08, 7.12, 35.41], [-7.19, 5.83, 33.09], [-9.97, 5.83, 33.09], [-9.46, 4.2, 30.92], [-8.56, 6.72, 30.69], [-7.64, 5.46, 28.56], [-10.43, 5.45, 28.57], [-9.46, 4.35, 26.06], [-8.6, 6.75, 26.56]], "largest_force_eV_per_A": 0.012}, "run_times": ["structure search with the learned potential PET-MAD and D3 (156 atoms): 278 s on 16 vCPUs (AMD EPYC).", "r²SCAN+rVV10 potentials and edges of a bulk crystal in our DFT code (4 atoms): 4 s on 16 vCPUs (AMD EPYC).", "HSE06 band edges of a bulk crystal in our DFT code (4 atoms): 6 s on 16 vCPUs (AMD EPYC).", "r²SCAN+rVV10 relaxation of a slab in our DFT code (156 atoms): 2,965 s on 16 vCPUs (AMD EPYC).", "r²SCAN+rVV10 single point of a slab in our DFT code (156 atoms): 375 s on 60 vCPUs (AMD EPYC).", "r²SCAN+rVV10 relaxation of a slab in our DFT code, 2 runs (72 to 84 atoms): 92 to 402 s each on 16 vCPUs (Intel Xeon).", "r²SCAN+rVV10 single point of a slab in our DFT code, 2 runs (72 to 84 atoms): 100 to 264 s each on 16 vCPUs (Intel Xeon)."]}